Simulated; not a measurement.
{"property": "segregation of a dopant, solute or vacancy to a planar fault", "host": "SiC", "host_structure": "6H", "fault": "single Shockley stacking fault (4,2) on (0 0 0 1)", "guest": "V on a site of Si, at a charge of +1", "series": ["Guests on sites of Si at the single Shockley stacking fault (4,2) on (0 0 0 1) in 6H-SiC"], "definition": "A segregation energy is that of the cell with the guest at a site, less that with it at the reference, 13.5 Å from the fault's middle. A negative one means that the fault binds the guest. The fault's numbers are Zhdanov's, counted towards the Si face. The cell has a uniform background of opposite charge, and no free carriers. The record is for this charge alone, which needn't be the stable one. The fault is polar: in r²SCAN an electron's potential energy steps by +0 eV across it, as the height rises towards the cation face. So a positive guest lies 0.000 eV higher anywhere below the fault, until free carriers screen the step. Its energies are shifted to count from the crystal on the other side, with the repeated cell's own field taken out. Every method takes r²SCAN's step, so they agree more than they otherwise would. The perfect crystal has three unlike sites, of which two were tried far from the fault, and the reference is the lower, which is cubic. Far from the fault the hexagonal one lies 0.016 eV higher in r²SCAN, and that much of such a site's energy isn't the fault's doing.", "method": "r²SCAN, with plane waves and PAW, in a fixed periodic cell of 288 sites, in which the faults lie 30 Å apart and the guest 10.7 Å from its images. The learned potential PET-MAD, which knows no charge, relaxed 24 starts, with the guest or its neighbours pushed off each site. r²SCAN relaxed every atom, from each ideal site, shaken and without symmetry. The plane waves faded out smoothly about a cutoff of 390 eV, with Gaussian smearing of 0.01 eV, and energies are taken to zero width. The k-mesh was 2×2×1, shifted off Γ. The DFT code's search for lower electronic states ran on each final structure, and included magnetic ones. HSE06 and PBEsol repeated the main sites as single points on r²SCAN's structures, at 390 and 390 eV. The structures were scaled by 1.000 for PBEsol, which brings the pure host to that functional's own volume. There is no spin–orbit coupling, and no vibration or temperature. Neighbours are listed out to 2.30 Å, or to 1.22 times the nearest one's distance if that is more.", "known_errors": "No segregation energy has been checked against a measurement. Wider or longer cells moved ten guests' energies by 0.003 eV (3%) on average, and at most by 0.019. A search with about three times the starts, and harder shakes, changed one of 32 cases drawn at random by over 0.01 eV: an interstitial H, by 0.08. None of those guests had a lone pair.", "segregation_energy_on_the_site_nearest_the_fault's_middle_eV": {"r2SCAN": 0.034, "HSE06": 0.03, "PBEsol": 0.011}, "agreement": "The methods agree on the sign. They span 0.023, or 92% of their mean size.", "lowest_site_near_the_fault": {"height_ang": -3.47, "segregation_energy_eV": {"r2SCAN": 0.011, "HSE06": 0.001, "PBEsol": -0.008}}, "sites": [{"height_ang": -0.95, "segregation_energy_eV": {"r2SCAN": 0.034, "HSE06": 0.03, "PBEsol": 0.011}, "r2SCAN": {"without_the_guest": {"stacking": "cubic", "neighbours_ang": "4 C at 1.886", "bader_charge_e": 2.89}, "neighbours_ang": "4 C at 1.919", "move_off_the_site_ang": 0.0, "bader_charge_e": 1.7, "gap_on_a_mesh_that_misses_the_band_edges_eV": 1.14}}, {"height_ang": 1.57, "segregation_energy_eV": {"r2SCAN": 0.054, "HSE06": 0.043, "PBEsol": 0.035}, "r2SCAN": {"without_the_guest": {"stacking": "hexagonal", "neighbours_ang": "3 C at 1.886, 1 C at 1.894", "bader_charge_e": 2.89}, "neighbours_ang": "1 C at 1.908, 3 C at 1.922", "move_off_the_site_ang": 0.01, "bader_charge_e": 1.7, "gap_on_a_mesh_that_misses_the_band_edges_eV": 1.14}}, {"height_ang": -3.47, "segregation_energy_eV": {"r2SCAN": 0.011, "HSE06": 0.001, "PBEsol": -0.008}, "r2SCAN": {"without_the_guest": {"stacking": "cubic", "neighbours_ang": "4 C at 1.886", "bader_charge_e": 2.89}, "neighbours_ang": "4 C at 1.920", "move_off_the_site_ang": 0.0, "bader_charge_e": 1.7, "gap_on_a_mesh_that_misses_the_band_edges_eV": 1.18}}, {"height_ang": 4.09, "segregation_energy_eV": {"r2SCAN": 0.04}, "r2SCAN": {"without_the_guest": {"stacking": "cubic", "neighbours_ang": "4 C at 1.885", "bader_charge_e": 2.9}, "neighbours_ang": "3 C at 1.922, 1 C at 1.928", "move_off_the_site_ang": 0.04, "bader_charge_e": 1.72, "gap_on_a_mesh_that_misses_the_band_edges_eV": 1.13}}, {"height_ang": -13.54, "role": "the reference", "stands_at_eV": 0.0, "r2SCAN": {"without_the_guest": {"stacking": "cubic", "neighbours_ang": "4 C at 1.885", "bader_charge_e": 2.9}, "neighbours_ang": "3 C at 1.921, 1 C at 1.929", "move_off_the_site_ang": 0.04, "bader_charge_e": 1.72, "gap_on_a_mesh_that_misses_the_band_edges_eV": 1.2}}, {"height_ang": 14.16, "segregation_energy_eV": {"r2SCAN": 0.016}, "r2SCAN": {"without_the_guest": {"stacking": "hexagonal", "neighbours_ang": "3 C at 1.886, 1 C at 1.894", "bader_charge_e": 2.88}, "neighbours_ang": "1 C at 1.908, 3 C at 1.922", "move_off_the_site_ang": 0.01, "bader_charge_e": 1.7, "gap_on_a_mesh_that_misses_the_band_edges_eV": 1.22}}], "clean_fault_r2SCAN": {"energy_mJ_per_m2": 2.3, "expansion_along_the_normal_ang": 0.0, "volume_for_each_site_ang3": 10.33}, "perfect_crystal_r2SCAN": {"space_group": "P6_3mc (186)", "unstrained_cell_to_which_the_indices_refer": {"a_ang": 3.079, "b_ang": 3.079, "c_ang": 15.107, "alpha": 90.0, "beta": 90.0, "gamma": 120.0}, "bulk_modulus_at_fixed_shape_and_sites_GPa": 227, "unstrained_gap_eV": 2.4}, "structures_r2SCAN": {"about": "The atoms are those nearest the guest, in Å from it, with z along the fault's normal.", "cell_ang": [[9.236, -5.332, 0.0], [0.0, 10.664, 0.0], [-1.539, -0.889, 30.214]], "at_a_height_of_-0.95_ang": ["V 0.000 0.000 0.000", "C 0.000 1.809 -0.639", "C -1.567 -0.904 -0.639", "C 1.567 -0.904 -0.639", "C 0.000 0.000 1.921", "Si 1.563 2.676 0.011", "Si 3.099 0.016 0.011", "Si -1.536 -2.692 0.011", "Si 1.536 -2.692 0.011", "Si -3.099 0.016 0.011", "Si -1.563 2.676 0.011", "Si -1.538 -0.888 -2.550", "Si 1.538 -0.888 -2.550", "Si 0.000 1.775 -2.550", "Si 1.563 0.902 2.532", "Si 0.000 -1.804 2.532", "Si -1.563 0.902 2.532"], "at_the_reference": ["V 0.000 0.000 0.000", "C 0.000 -1.826 -0.599", "C 1.581 0.913 -0.599", "C -1.581 0.913 -0.599", "C 0.000 0.000 1.929", "Si -1.548 0.894 -2.507", "Si 0.000 -1.787 -2.507", "Si 1.548 0.894 -2.507", "Si 1.539 2.694 0.052", "Si 3.103 -0.014 0.052", "Si -1.564 -2.680 0.052", "Si 1.564 -2.680 0.052", "Si -3.103 -0.014 0.052", "Si -1.539 2.694 0.052", "C 0.000 0.000 -3.106", "Si -1.561 -0.901 2.560", "Si 1.561 -0.901 2.560", "Si 0.000 1.802 2.560"]}, "run_times": ["r²SCAN relaxation of the perfect crystal, in the DFT code (12 atoms): 18 s on 8 vCPUs (AMD EPYC).", "r²SCAN relaxation of a fault, with single points of it and of the perfect crystal, in the DFT code, 2 runs (24 to 36 atoms): 71 to 81 s each on 16 vCPUs (AMD EPYC, Intel Xeon 6975P-C).", "a search of a guest's sites and forms on the learned potential PET-MAD (288 atoms): 126 s on 16 vCPUs (Intel Xeon).", "r²SCAN runs of the wide cell without a guest, in the DFT code, 2 runs (288 atoms): 19 to 174 s each on 16 vCPUs (AMD EPYC 9755, Intel Xeon).", "r²SCAN relaxation and single point of a guest at one site, in the DFT code, 6 runs (288 atoms): 205 to 1,121 s each on 16 vCPUs (AMD EPYC, Intel Xeon).", "HSE06 single points on r²SCAN's structures, in the DFT code (288 atoms): 1,398 s on 32 vCPUs (AMD EPYC).", "PBEsol search for the perfect crystal's volume, in the DFT code (12 atoms): 4 s on 8 vCPUs (AMD EPYC).", "PBEsol single points on r²SCAN's structures, in the DFT code, 4 runs (288 atoms): 172 to 454 s each on 16 vCPUs (AMD EPYC, Intel Xeon, Intel Xeon 6975P-C, Intel Xeon Platinum 8488C)."]}